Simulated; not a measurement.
{"series": "Selective deposition: each precursor on a layer of SiMe₃(NMe₂) [(dimethylamino)trimethylsilane] on Ru(0001), with a quarter layer of O in hcp hollows (2×2)", "what_changes": "the precursor", "about": "These values are gathered from the members' own records, and the series may have further members that aren't given here. A pair of members is compared in the methods that have both. The methods disagree on it if two put it in opposite orders, each by more than any stated margin, and it's otherwise too close to tell if one is within that margin. Signs are counted likewise. A percentage is null where the mean size is within the margin. Agreement between methods doesn't show that they're right.", "quantities": [{"quantity": "the whole precursor's adsorption energy on the full layer, in eV", "methods_and_checks": ["Plane-wave PAW DFT on slabs in the DFT code. Learned potentials proposed the structures, r²SCAN+rVV10 converged them, and any other method is a single point on those. Energies have no zero-point terms. Each member has the fastest of its searched reactions, by transition-state theory at 250 °C and 10 Pa, so the sort can change along the series. A product can fall back until its by-product leaves, or until a further step uses it up, which is assumed to take a second. An H atom that splits off an arriving molecule on a metal is assumed not to return. The layer is one packing in a small periodic cell, on an ideal slab, and a missing molecule repeats in every cell. A real layer has a range of gaps, and boundaries and dirt, and can spread aside to make room. A co-reactant can also change it, as by hydrolysing a silane's remaining ligands. So these numbers don't say whether a real film grows. No barrier in a layer has been checked against a measurement. Forty cases on layers were searched again, from another seed and with twice the effort. In r²SCAN+rVV10, 76 bound states moved by 0.06 eV on average (5% of the binding), and three were lower by 0.2 to 0.9 eV. 126 reactions' tops moved by 0.15 eV (13% of their mean distance from the gas's level): 12 were lower by 0.2 to 1.3 eV, and 14 higher by 0.2 to 1.0. So the fastest rate at 250 °C moved over a hundredfold on 17 of 75 faces. Both searches share their potentials and their rules for sites, and can miss the same path. These are calculated steps on ideal slabs, and no forecast of whether or where a film grows, even where the methods agree. A rule that we built on such steps called 22 of 50 published cases of selective deposition rightly (44%), where always saying “no selectivity” gets 25."], "members": [{"member": "Hf(NMe₂)₄ [tetrakis(dimethylamido)hafnium]", "r²SCAN+rVV10": -1.02, "rev-vdW-DF2": -0.85, "optB88-vdW": -1.18}, {"member": "HfCl₄ [hafnium tetrachloride]", "r²SCAN+rVV10": -2.28, "rev-vdW-DF2": -1.8, "optB88-vdW": -1.92}, {"member": "MoCl₅ [molybdenum pentachloride]", "r²SCAN+rVV10": -4.31, "rev-vdW-DF2": -3.52, "optB88-vdW": -3.55}, {"member": "MoO₂Cl₂ [dichlorodioxomolybdenum]", "r²SCAN+rVV10": -1.76, "rev-vdW-DF2": -1.27, "optB88-vdW": -1.35}, {"member": "Ru(EtCp)₂ [bis(ethylcyclopentadienyl)ruthenium]", "r²SCAN+rVV10": -1.0, "rev-vdW-DF2": -0.83, "optB88-vdW": -1.17}, {"member": "Ru(tmm)(CO)₃ [tricarbonyl(trimethylenemethane)ruthenium]", "r²SCAN+rVV10": -2.21, "rev-vdW-DF2": -1.53, "optB88-vdW": -1.37}], "agreement": {"margin": 0.1, "all methods": {"on_each_member's_sign": {"agree": 6, "disagree": 0}, "on_each_pair's_order": {"agree": 12, "disagree": 0, "too_close_to_tell": 3}}, "rev-vdW-DF2 against r²SCAN+rVV10": {"on_each_member's_sign": {"agree": 6, "disagree": 0}, "on_each_pair's_order": {"agree": 13, "disagree": 0, "too_close_to_tell": 2}, "mean_difference": 0.463, "mean_absolute_difference_as_percent_of_the_mean_size": 22.1, "mean_absolute_difference_in_changes_between_members_as_percent_of_their_mean_size": 22.3}, "optB88-vdW against r²SCAN+rVV10": {"on_each_member's_sign": {"agree": 6, "disagree": 0}, "on_each_pair's_order": {"agree": 12, "disagree": 0, "too_close_to_tell": 3}, "mean_difference": 0.34, "mean_absolute_difference_as_percent_of_the_mean_size": 21.5, "mean_absolute_difference_in_changes_between_members_as_percent_of_their_mean_size": 37.8}}}, {"quantity": "the energy of the fastest reaction's top on the full layer, from the reactants, in eV", "methods_and_checks": ["Plane-wave PAW DFT on slabs in the DFT code. Learned potentials proposed the structures, r²SCAN+rVV10 converged them, and any other method is a single point on those. Energies have no zero-point terms. Each member has the fastest of its searched reactions, by transition-state theory at 250 °C and 10 Pa, so the sort can change along the series. A product can fall back until its by-product leaves, or until a further step uses it up, which is assumed to take a second. An H atom that splits off an arriving molecule on a metal is assumed not to return. The layer is one packing in a small periodic cell, on an ideal slab, and a missing molecule repeats in every cell. A real layer has a range of gaps, and boundaries and dirt, and can spread aside to make room. A co-reactant can also change it, as by hydrolysing a silane's remaining ligands. So these numbers don't say whether a real film grows. No barrier in a layer has been checked against a measurement. Forty cases on layers were searched again, from another seed and with twice the effort. In r²SCAN+rVV10, 76 bound states moved by 0.06 eV on average (5% of the binding), and three were lower by 0.2 to 0.9 eV. 126 reactions' tops moved by 0.15 eV (13% of their mean distance from the gas's level): 12 were lower by 0.2 to 1.3 eV, and 14 higher by 0.2 to 1.0. So the fastest rate at 250 °C moved over a hundredfold on 17 of 75 faces. Both searches share their potentials and their rules for sites, and can miss the same path. These are calculated steps on ideal slabs, and no forecast of whether or where a film grows, even where the methods agree. A rule that we built on such steps called 22 of 50 published cases of selective deposition rightly (44%), where always saying “no selectivity” gets 25."], "members": [{"member": "Hf(NMe₂)₄ [tetrakis(dimethylamido)hafnium]", "note": "Hf(NMe₂)₄ → C₈H₂₃HfN₄* + H*, by C–H scission, on the face's metal atoms. Somewhere on its path inhibitors have moved across the face, with no barrier calculated for that.", "r²SCAN+rVV10": -0.02, "rev-vdW-DF2": 0.18, "optB88-vdW": -0.07}, {"member": "HfCl₄ [hafnium tetrachloride]", "note": "HfCl₄ → HfCl₃* + Cl*.", "r²SCAN+rVV10": -2.01, "rev-vdW-DF2": -1.54, "optB88-vdW": -1.63}, {"member": "MoCl₅ [molybdenum pentachloride]", "note": "MoCl₅ → MoCl₄* + Cl*. Somewhere on its path inhibitors have moved across the face, with no barrier calculated for that.", "r²SCAN+rVV10": -3.91, "rev-vdW-DF2": -3.13, "optB88-vdW": -3.15}, {"member": "MoO₂Cl₂ [dichlorodioxomolybdenum]", "note": "MoO₂Cl₂ → its products* (Mo–Cl parted). It's taken to have no barrier, which DFT didn't test."}, {"member": "Ru(EtCp)₂ [bis(ethylcyclopentadienyl)ruthenium]", "note": "Ru(EtCp)₂ → C₁₄H₁₇Ru* + H*, by C–H scission, on the face's metal atoms. Somewhere on its path inhibitors have moved across the face, with no barrier calculated for that.", "r²SCAN+rVV10": 0.07, "rev-vdW-DF2": 0.44, "optB88-vdW": 0.35}, {"member": "Ru(tmm)(CO)₃ [tricarbonyl(trimethylenemethane)ruthenium]", "note": "Ru(tmm)(CO)₃ → C₇H₅O₃Ru* + H*, by C–H scission, on the face's metal atoms. Somewhere on its path inhibitors have moved across the face, with no barrier calculated for that.", "r²SCAN+rVV10": -1.4, "rev-vdW-DF2": -0.87, "optB88-vdW": -0.63}], "agreement": {"margin": 0.1, "all methods": {"on_each_member's_sign": {"agree": 3, "disagree": 0, "too_close_to_tell": 2}, "on_each_pair's_order": {"agree": 9, "disagree": 0, "too_close_to_tell": 1}}, "rev-vdW-DF2 against r²SCAN+rVV10": {"on_each_member's_sign": {"agree": 3, "disagree": 0, "too_close_to_tell": 2}, "on_each_pair's_order": {"agree": 9, "disagree": 0, "too_close_to_tell": 1}, "mean_difference": 0.47, "mean_absolute_difference_as_percent_of_the_mean_size": 31.7, "mean_absolute_difference_in_changes_between_members_as_percent_of_their_mean_size": 13.3}, "optB88-vdW against r²SCAN+rVV10": {"on_each_member's_sign": {"agree": 3, "disagree": 0, "too_close_to_tell": 2}, "on_each_pair's_order": {"agree": 9, "disagree": 0, "too_close_to_tell": 1}, "mean_difference": 0.428, "mean_absolute_difference_as_percent_of_the_mean_size": 30.2, "mean_absolute_difference_in_changes_between_members_as_percent_of_their_mean_size": 21.3}}}, {"quantity": "the whole precursor's adsorption energy on the layer with one molecule missing, in eV", "methods_and_checks": ["Plane-wave PAW DFT on slabs in the DFT code. Learned potentials proposed the structures, r²SCAN+rVV10 converged them, and any other method is a single point on those. Energies have no zero-point terms. Each member has the fastest of its searched reactions, by transition-state theory at 250 °C and 10 Pa, so the sort can change along the series. A product can fall back until its by-product leaves, or until a further step uses it up, which is assumed to take a second. An H atom that splits off an arriving molecule on a metal is assumed not to return. The layer is one packing in a small periodic cell, on an ideal slab, and a missing molecule repeats in every cell. A real layer has a range of gaps, and boundaries and dirt, and can spread aside to make room. A co-reactant can also change it, as by hydrolysing a silane's remaining ligands. So these numbers don't say whether a real film grows. No barrier in a layer has been checked against a measurement. Forty cases on layers were searched again, from another seed and with twice the effort. In r²SCAN+rVV10, 76 bound states moved by 0.06 eV on average (5% of the binding), and three were lower by 0.2 to 0.9 eV. 126 reactions' tops moved by 0.15 eV (13% of their mean distance from the gas's level): 12 were lower by 0.2 to 1.3 eV, and 14 higher by 0.2 to 1.0. So the fastest rate at 250 °C moved over a hundredfold on 17 of 75 faces. Both searches share their potentials and their rules for sites, and can miss the same path. These are calculated steps on ideal slabs, and no forecast of whether or where a film grows, even where the methods agree. A rule that we built on such steps called 22 of 50 published cases of selective deposition rightly (44%), where always saying “no selectivity” gets 25."], "members": [{"member": "Hf(NMe₂)₄ [tetrakis(dimethylamido)hafnium]", "r²SCAN+rVV10": -2.97, "rev-vdW-DF2": -2.37, "optB88-vdW": -2.65}, {"member": "HfCl₄ [hafnium tetrachloride]", "r²SCAN+rVV10": -3.02, "rev-vdW-DF2": -2.5, "optB88-vdW": -2.59}, {"member": "MoCl₅ [molybdenum pentachloride]", "r²SCAN+rVV10": -4.69, "rev-vdW-DF2": -3.92, "optB88-vdW": -3.97}, {"member": "MoO₂Cl₂ [dichlorodioxomolybdenum]", "r²SCAN+rVV10": -2.56, "rev-vdW-DF2": -2.03, "optB88-vdW": -2.1}, {"member": "Ru(EtCp)₂ [bis(ethylcyclopentadienyl)ruthenium]", "r²SCAN+rVV10": -1.48, "rev-vdW-DF2": -1.21, "optB88-vdW": -1.46}, {"member": "Ru(tmm)(CO)₃ [tricarbonyl(trimethylenemethane)ruthenium]", "r²SCAN+rVV10": -3.03, "rev-vdW-DF2": -2.52, "optB88-vdW": -2.37}], "agreement": {"margin": 0.1, "all methods": {"on_each_member's_sign": {"agree": 6, "disagree": 0}, "on_each_pair's_order": {"agree": 12, "disagree": 1, "too_close_to_tell": 2}}, "rev-vdW-DF2 against r²SCAN+rVV10": {"on_each_member's_sign": {"agree": 6, "disagree": 0}, "on_each_pair's_order": {"agree": 12, "disagree": 0, "too_close_to_tell": 3}, "mean_difference": 0.533, "mean_absolute_difference_as_percent_of_the_mean_size": 18.0, "mean_absolute_difference_in_changes_between_members_as_percent_of_their_mean_size": 15.9}, "optB88-vdW against r²SCAN+rVV10": {"on_each_member's_sign": {"agree": 6, "disagree": 0}, "on_each_pair's_order": {"agree": 12, "disagree": 0, "too_close_to_tell": 3}, "mean_difference": 0.435, "mean_absolute_difference_as_percent_of_the_mean_size": 14.7, "mean_absolute_difference_in_changes_between_members_as_percent_of_their_mean_size": 26.0}}}, {"quantity": "the energy of the fastest reaction's top on the layer with one molecule missing, from the reactants, in eV", "methods_and_checks": ["Plane-wave PAW DFT on slabs in the DFT code. Learned potentials proposed the structures, r²SCAN+rVV10 converged them, and any other method is a single point on those. Energies have no zero-point terms. Each member has the fastest of its searched reactions, by transition-state theory at 250 °C and 10 Pa, so the sort can change along the series. A product can fall back until its by-product leaves, or until a further step uses it up, which is assumed to take a second. An H atom that splits off an arriving molecule on a metal is assumed not to return. The layer is one packing in a small periodic cell, on an ideal slab, and a missing molecule repeats in every cell. A real layer has a range of gaps, and boundaries and dirt, and can spread aside to make room. A co-reactant can also change it, as by hydrolysing a silane's remaining ligands. So these numbers don't say whether a real film grows. No barrier in a layer has been checked against a measurement. Forty cases on layers were searched again, from another seed and with twice the effort. In r²SCAN+rVV10, 76 bound states moved by 0.06 eV on average (5% of the binding), and three were lower by 0.2 to 0.9 eV. 126 reactions' tops moved by 0.15 eV (13% of their mean distance from the gas's level): 12 were lower by 0.2 to 1.3 eV, and 14 higher by 0.2 to 1.0. So the fastest rate at 250 °C moved over a hundredfold on 17 of 75 faces. Both searches share their potentials and their rules for sites, and can miss the same path. These are calculated steps on ideal slabs, and no forecast of whether or where a film grows, even where the methods agree. A rule that we built on such steps called 22 of 50 published cases of selective deposition rightly (44%), where always saying “no selectivity” gets 25."], "members": [{"member": "Hf(NMe₂)₄ [tetrakis(dimethylamido)hafnium]", "note": "Hf(NMe₂)₄ → C₈H₂₃HfN₄* + H*, by C–H scission, on the face's metal atoms.", "r²SCAN+rVV10": -2.23, "rev-vdW-DF2": -1.66, "optB88-vdW": -1.85}, {"member": "HfCl₄ [hafnium tetrachloride]", "note": "HfCl₄ → HfCl₃* + Cl*.", "r²SCAN+rVV10": -2.43, "rev-vdW-DF2": -2.02, "optB88-vdW": -2.12}, {"member": "MoCl₅ [molybdenum pentachloride]", "note": "MoCl₅ → MoCl₄* + Cl*. Somewhere on its path other bonds changed too, or an inhibitor was pushed up.", "r²SCAN+rVV10": -4.26, "rev-vdW-DF2": -3.58, "optB88-vdW": -3.54}, {"member": "MoO₂Cl₂ [dichlorodioxomolybdenum]", "note": "MoO₂Cl₂ → MoO₂Cl* + Cl*. It's taken to have no barrier, which DFT didn't test."}, {"member": "Ru(EtCp)₂ [bis(ethylcyclopentadienyl)ruthenium]", "note": "Ru(EtCp)₂ → C₁₄H₁₇Ru* + H*, by C–H scission, on the face's metal atoms.", "r²SCAN+rVV10": -1.03, "rev-vdW-DF2": -0.74, "optB88-vdW": -0.9}, {"member": "Ru(tmm)(CO)₃ [tricarbonyl(trimethylenemethane)ruthenium]", "note": "Ru(tmm)(CO)₃ → Ru(tmm)(CO)₂* + CO*.", "r²SCAN+rVV10": -2.56, "rev-vdW-DF2": -2.18, "optB88-vdW": -2.13}], "agreement": {"margin": 0.1, "all methods": {"on_each_member's_sign": {"agree": 5, "disagree": 0}, "on_each_pair's_order": {"agree": 9, "disagree": 0, "too_close_to_tell": 1}}, "rev-vdW-DF2 against r²SCAN+rVV10": {"on_each_member's_sign": {"agree": 5, "disagree": 0}, "on_each_pair's_order": {"agree": 10, "disagree": 0}, "mean_difference": 0.466, "mean_absolute_difference_as_percent_of_the_mean_size": 18.6, "mean_absolute_difference_in_changes_between_members_as_percent_of_their_mean_size": 14.3}, "optB88-vdW against r²SCAN+rVV10": {"on_each_member's_sign": {"agree": 5, "disagree": 0}, "on_each_pair's_order": {"agree": 9, "disagree": 0, "too_close_to_tell": 1}, "mean_difference": 0.394, "mean_absolute_difference_as_percent_of_the_mean_size": 15.7, "mean_absolute_difference_in_changes_between_members_as_percent_of_their_mean_size": 19.1}}}]}